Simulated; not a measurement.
{"property": "energy of slip along a plane", "host": "TiN", "host_structure": "rock-salt", "slip": "slip by 1/2[1 -1 0] on (1 1 0)", "series": ["The slip by 1/2[1 -1 0] on (1 1 0) in rock-salt crystals", "Slip in rock-salt TiN"], "definition": "It's the generalised stacking-fault energy: the excess over the perfect crystal, for each unit of area, as the crystal above a plane slips on that below. Its highest value is the unstable fault energy, and isn't a dislocation's Peierls barrier. On the straight path the atoms and the cell relax only along the normal. Its second half mirrors its first. No atom relaxes along the vector, and the plane keeps its smallest cell, so a lower route may exist.", "method": "r²SCAN, with plane waves and PAW, in a leaning periodic cell of 30 atoms with no vacuum, and one slip plane in its 22 Å. The learned potential PET-MAD mapped 121 shifts, up to 1.1 Å to either side of the straight path. It found no route over 4% lower, and r²SCAN's top fell by under 2% when it was shaken and freed sideways. The plane waves faded out smoothly about a cutoff of 510 eV, with Gaussian smearing of 0.2 eV, and energies are taken to zero width. It was relaxed on 11×8×1 k-points, and its energy is on 19×13×2 (generalised). The DFT code's search for lower electronic states ran on each final structure, and included magnetic ones. PBEsol, RPBE and LDA repeated the highest points as single points on r²SCAN's structures, at 480, 480 and 480 eV. The structures were scaled by 0.993 for PBEsol, 1.010 for RPBE and 0.986 for LDA, which brings the pure host to that functional's own volume. There is no spin–orbit coupling, and no vibration or temperature. Neighbours are listed out to 2.58 Å, or to 1.22 times the nearest one's distance if that is more.", "known_errors": "The energy of slip hasn't been checked against measurements. Cells half as long again moved six curves' tops by 0.3% on average. A search on a wider grid, with about four times the points, found no lower unbroken path for any of 20 curves drawn at random.", "geometry_r2SCAN": {"vector_in_the_printed_cells_ang": [2.993, 0.0, 0.0], "its_length_ang": 2.993, "gap_between_the_atomic_planes_ang": 1.496}, "straight_path": {"highest_energy_mJ_per_m2": {"r2SCAN": 1446, "PBEsol": 1549, "RPBE": 1191, "LDA": 1667}, "agreement": "The methods agree on the sign. They span 476, or 33% of their mean size.", "its_share_of_the_vector": 0.5, "steepest_slope_r2SCAN_GPa": 24.12, "curve_r2SCAN": {"share_of_the_vector": [0.1, 0.2, 0.3, 0.4, 0.47, 0.5], "energy_mJ_per_m2": [468, 1091, 1374, 1441, 1446, 1446], "restoring_stress_GPa": [24.12, 15.3, 4.94, 0.64, 0.02, 0.0], "expansion_along_the_normal_ang": [0.06, 0.19, 0.29, 0.34, 0.36, 0.36], "shortest_distance_across_the_plane_ang": ["N–Ti 2.00", "Ti–N 2.00", "Ti–N 2.00", "Ti–N 2.00", "N–Ti 2.00", "Ti–N 2.00"]}, "at_the_highest_point_r2SCAN": {"on_the_coarser_mesh_mJ_per_m2": 1433, "nearest_inequivalent_atoms": [{"element": "N", "height_ang": 0.98, "neighbours_ang": "1 Ti at 1.997, 2 Ti at 2.065, 2 Ti at 2.116", "bader_charge_e": -1.76}, {"element": "Ti", "height_ang": 1.0, "neighbours_ang": "1 N at 1.997, 2 N at 2.047, 2 N at 2.116", "bader_charge_e": 1.76}, {"element": "N", "height_ang": 2.4, "neighbours_ang": "2 Ti at 2.047, 2 Ti at 2.116, 2 Ti at 2.126", "bader_charge_e": -1.85}, {"element": "Ti", "height_ang": 2.41, "neighbours_ang": "2 N at 2.065, 2 N at 2.116, 2 N at 2.128", "bader_charge_e": 1.86}, {"element": "Ti", "height_ang": 3.91, "neighbours_ang": "2 N at 2.116, 4 N at 2.124", "bader_charge_e": 1.81}, {"element": "N", "height_ang": 3.92, "neighbours_ang": "4 Ti at 2.117, 2 Ti at 2.128", "bader_charge_e": -1.83}], "cell_ang": [[2.993, 0.0, 0.0], [0.0, 4.232, 0.0], [0.0, -2.116, 22.804]], "atoms_ang": ["Ti 1.496 2.116 0.799", "N 1.496 0.000 0.797", "Ti 0.000 0.000 2.300", "N 0.000 2.116 2.293", "Ti 1.496 2.116 3.780", "N 1.496 0.000 3.788", "Ti 0.000 0.000 5.278", "N 0.000 2.116 5.285", "Ti 1.496 2.116 6.790", "N 1.496 0.000 6.775", "Ti 0.000 0.000 8.288", "N 0.000 2.116 8.301", "Ti 1.496 2.116 9.697", "N 1.496 0.000 9.712", "Ti 1.496 0.000 11.709", "N 1.496 2.116 11.694", "Ti 0.000 2.116 13.118", "N 0.000 0.000 13.105", "Ti 1.496 0.000 14.616", "N 1.496 2.116 14.631", "Ti 0.000 2.116 16.128", "N 0.000 0.000 16.121", "Ti 1.496 0.000 17.626", "N 1.496 2.116 17.618", "Ti 0.000 2.116 19.106", "N 0.000 0.000 19.113", "Ti 1.496 0.000 20.607", "N 1.496 2.116 20.609", "Ti 0.000 2.116 22.105", "N 0.000 0.000 22.105"]}}, "perfect_crystal_r2SCAN": {"space_group": "Fm-3m (225)", "unstrained_cell_to_which_the_indices_refer": {"a_ang": 4.232, "b_ang": 4.232, "c_ang": 4.232, "alpha": 90.0, "beta": 90.0, "gamma": 90.0}, "bulk_modulus_at_fixed_shape_and_sites_GPa": 296, "atoms": [{"element": "Ti", "neighbours_ang": "6 N at 2.116", "bader_charge_e": 1.83}, {"element": "N", "neighbours_ang": "6 Ti at 2.116", "bader_charge_e": -1.83}]}, "run_times": ["r²SCAN relaxation of the perfect crystal, in the DFT code (2 atoms): 21 s on 8 vCPUs (AMD EPYC).", "a search of paths of slip on the learned potential PET-MAD (18 atoms): 31 s on 16 vCPUs (Intel Xeon).", "r²SCAN single points of the perfect crystal, in the DFT code (30 atoms): 442 s on 8 vCPUs (AMD EPYC).", "r²SCAN relaxations and single points along a slip, in the DFT code, 7 runs (30 atoms): 153 to 212 s each on 16 vCPUs (AMD EPYC).", "PBEsol search for the perfect crystal's volume, in the DFT code (2 atoms): 8 s on 8 vCPUs (AMD EPYC).", "PBEsol single points on r²SCAN's structures, in the DFT code (30 atoms): 155 s on 16 vCPUs (AMD EPYC).", "RPBE search for the perfect crystal's volume, in the DFT code (2 atoms): 6 s on 8 vCPUs (AMD EPYC).", "RPBE single points on r²SCAN's structures, in the DFT code (30 atoms): 126 s on 16 vCPUs (AMD EPYC).", "LDA search for the perfect crystal's volume, in the DFT code (2 atoms): 5 s on 8 vCPUs (AMD EPYC).", "LDA single points on r²SCAN's structures, in the DFT code (30 atoms): 135 s on 16 vCPUs (AMD EPYC)."]}